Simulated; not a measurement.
{"formula": "BaMg2Ni9", "space_group": "R-3m", "property": "magnetic ground state among collinear orders", "method": {"name": "r²SCAN", "program": "dft", "known_error": "On metals of V to Ni other than oxides and halides in our tests, it told rightly whether a magnet has a net moment or is an antiferromagnet in 82 of 96, made strong magnets' net moments 14% too large on average, and gave moments to 13 of 22 that have no magnetic order. Its competing phases and elements may have used any of our builds. Put on one zero, their energies agreed within 0.13 meV per atom in nine of ten, but about one magnetic run in fifty ended in another state."}, "notes": ["The moments are spins alone, and a site's is that within a sphere whose radius is about 0.4 of its atom's shortest bond.", "A label such as Ni1 counts that element's sites, in the structure's order.", "Moments that are too large can reverse the polarisation's sign, as they do in iron.", "In our tests r²SCAN made most magnetic metals' net moments too large, a few by over half. A weak moment can be several times too large, and even a large one may not be real."], "caution": "Some of these results are doubtful; see the notes after them.", "structure": {"cell": {"a": 4.927, "c": 23.567}, "sites": [["Ba", "3a", 0, 0, 0], ["Mg", "6c", 0, 0, 0.1454], ["Ni", "3b", 0, 0, 0.5], ["Ni", "6c", 0, 0, 0.3338], ["Ni", "18h", 0.1648, 0.8352, 0.2471]], "relaxed_in": "r²SCAN", "starting_structure": "a guess, made by putting other elements into another crystal's structure, and relaxing or resizing it with learned potentials"}, "values": {"magnetic_order": "ferromagnetic", "kind_of_order_is_decided_in_this_method": true, "net_moment_μB_per_formula_unit": 3.77, "magnetisation_T": 0.27, "site_moments_μB": {"Ba": -0.04, "Ni1": 0.41, "Ni2": 0.52, "Ni3": 0.5}, "spin_polarisation_at_fermi_level_percent": -48, "list_of_orders": [{"order": "parallel spins", "energy_meV_per_magnetic_atom": 0}, {"order": "spins opposed in none of the Ni3–Ni3 pairs at 2.44 Å and 1/3 at 4.06 Å (0.4 μB on only 7/9 of the Ni)", "energy_meV_per_magnetic_atom": 12.9}, {"order": "spins opposed in none of the Ni3–Ni3 pairs at 2.44 Å, half of the Ni2–Ni3 pairs at 2.48 Å and all of the Ni3–Ni3 pairs at 4.06 Å (0.3 μB on only 8/9 of the Ni)", "energy_meV_per_magnetic_atom": 16.4}]}, "ground_state": {"method": "r²SCAN", "program": "dft", "energy_above_hull_meV_per_atom": 100}, "notes_on_the_results": {"notes": ["By their coarse meshes of k-points, the list's energies can be several meV off.", "The polarisation is averaged over about 0.1 eV, and is negative since it favours the minority spin.", "This is the lowest state found from 15 collinear starts. The list's distances and energies, per Ni, are from rougher runs with fewer k-points, on the structure relaxed from parallel spins. With the two compared states relaxed and with the full k-points, the best other state lies 13.0 meV per Ni higher. The list leaves out further states, from +21 up."]}}